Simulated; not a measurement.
{"material": "amorphous Ge₂₉Ga₁₄Te₅₇", "family": "chalcogenide glasses", "design": {"Ge": 29, "As": 0, "Sb": 0, "Si": 0, "Ga": 14, "chalcogens": {"Te": 100}}, "nominal_atomic_percent": {"Ge": 29, "Ga": 14, "Te": 57.0}, "method": "One small cell of this glass, which a learned potential quenched from the melt. r²SCAN-D3 in the DFT code relaxed the atoms without spin, in a cell whose volume the potential had set, and HSE06 was run on the result. A gap lies between a cell's highest filled and lowest empty levels at Γ. The gap without tail states leaves about four orbitals per hundred atoms out of each band. The formation energy is from the elements' crystals, with no correction. The quench is many orders of magnitude faster than any real melt's, and the glass has no hydrogen or pores, so a deposited film may be denser or lighter. This composition may crystallise or unmix when it is really melted. In tests r²SCAN-D3 lowered the potential's resting cells by 20 to 75 meV/atom, so the potential's structures are approximate.", "check_against_measurements": "None of these values has been checked against measurements.", "atoms_in_the_cell": {"Ga": 10, "Ge": 23, "Te": 45}, "shows_crystalline_order": false, "formation_energy_ev_per_atom": -0.056, "r2scan_gap_ev": 0.149, "r2scan_gap_without_tail_states_ev": 0.858, "hse06_gap_ev": 0.323, "hse06_gap_without_tail_states_ev": 1.165, "relaxation": {"converged": true, "steps": 9, "energy_change_ev": -2.074, "largest_force_left_ev_per_angstrom": 0.055}, "structure_from_the_learned_potential": {"cubic_cell_side_angstrom": 13.648, "positions_angstrom": {"Ga": [[7.235, 4.113, 12.283], [10.462, 9.717, 9.24], [5.819, 6.75, 9.601], [10.321, 1.691, 5.586], [3.948, 0.019, 13.51], [12.777, 6.322, 10.342], [11.077, 4.181, 13.323], [12.333, 6.583, 2.297], [5.886, 6.19, 1.775], [12.287, 10.489, 2.208]], "Ge": [[11.698, 5.177, 5.864], [10.389, 11.118, 6.255], [5.582, 6.255, 5.599], [7.431, 11.127, 2.557], [13.629, 3.891, 5.061], [6.051, 7.739, 13.483], [4.986, 8.697, 5.665], [8.957, 12.591, 7.827], [13.24, 0.656, 0.585], [1.407, 1.235, 11.044], [2.399, 12.732, 10.346], [2.729, 8.602, 1.659], [5.012, 0.007, 3.943], [2.426, 1.401, 6.888], [1.484, 7.178, 4.566], [0.076, 8.36, 7.541], [8.186, 1.785, 2.4], [6.511, 9.787, 7.338], [1.076, 13.381, 2.519], [12.396, 2.31, 8.515], [4.209, 4.129, 5.062], [12.147, 11.864, 11.426], [9.903, 8.891, 0.498]], "Te": [[7.631, 6.654, 11.607], [1.364, 7.444, 9.698], [1.47, 2.942, 9.067], [3.911, 5.198, 10.518], [6.199, 0.001, 1.427], [9.06, 8.826, 7.153], [3.339, 6.004, 2.474], [2.717, 1.488, 3.656], [12.153, 7.544, 4.803], [2.503, 12.528, 7.76], [9.443, 2.851, 11.84], [3.677, 8.466, 12.781], [13.597, 11.649, 4.116], [4.895, 2.53, 7.2], [11.644, 2.478, 1.735], [9.977, 6.095, 1.17], [12.552, 10.828, 8.007], [9.344, 1.518, 8.022], [9.617, 4.086, 4.825], [7.141, 5.714, 7.625], [13.525, 8.504, 0.907], [6.491, 12.354, 6.979], [5.24, 9.279, 9.55], [11.393, 4.948, 8.497], [11.178, 8.214, 11.205], [5.049, 9.939, 3.373], [9.544, 13.535, 3.909], [12.993, 1.43, 5.785], [2.559, 11.824, 1.076], [4.81, 12.72, 11.255], [7.404, 10.001, 0.023], [11.399, 12.275, 0.444], [0.23, 4.367, 2.439], [13.404, 4.75, 12.325], [9.914, 9.666, 3.16], [2.41, 2.144, 13.284], [1.034, 10.824, 11.475], [6.14, 3.725, 0.964], [12.458, 0.959, 11.282], [7.424, 6.659, 3.773], [5.533, 2.996, 10.61], [2.402, 9.193, 6.133], [9.058, 11.682, 10.287], [6.551, 2.143, 4.603], [1.9, 5.148, 6.378]]}}, "structure_relaxed_by_dft": {"cubic_cell_side_angstrom": 13.648, "positions_angstrom": {"Ga": [[7.039, 3.792, 12.241], [10.303, 9.893, 9.214], [5.862, 6.714, 9.624], [10.196, 1.703, 5.581], [4.076, 13.504, 13.375], [12.791, 6.468, 10.31], [10.936, 4.173, 13.172], [12.122, 6.612, 2.376], [5.996, 5.956, 1.976], [12.156, 10.654, 2.321]], "Ge": [[11.554, 5.159, 5.877], [10.464, 11.42, 6.202], [5.679, 6.187, 5.841], [7.43, 10.823, 2.307], [13.565, 3.973, 5.172], [6.129, 7.454, 0.014], [4.98, 8.631, 5.757], [8.942, 12.732, 7.838], [13.236, 0.473, 0.473], [1.648, 1.208, 10.975], [2.704, 12.753, 10.216], [2.992, 8.531, 1.863], [4.856, 0.064, 3.773], [2.698, 1.649, 6.89], [1.382, 7.077, 4.487], [0.103, 8.59, 7.504], [8.178, 1.634, 2.533], [6.426, 9.942, 7.385], [1.193, 13.288, 2.311], [12.343, 2.207, 8.606], [4.069, 4.223, 5.324], [12.389, 11.567, 11.225], [10.232, 8.767, 0.37]], "Te": [[7.522, 6.336, 11.722], [1.33, 7.635, 9.636], [1.472, 2.886, 9.023], [3.832, 5.284, 10.303], [6.405, 13.458, 1.372], [9.012, 9.161, 6.959], [3.389, 5.925, 2.641], [2.663, 1.605, 3.162], [11.983, 7.539, 4.874], [2.579, 12.709, 7.635], [9.326, 2.572, 11.952], [3.849, 8.468, 12.995], [13.442, 12.04, 4.093], [5.399, 2.47, 7.379], [11.744, 2.471, 1.645], [9.851, 6.065, 1.123], [12.568, 11.054, 8.233], [9.197, 1.685, 7.989], [9.61, 4.071, 4.637], [7.424, 5.87, 7.741], [13.379, 8.579, 1.125], [6.378, 12.521, 7.218], [5.327, 9.26, 9.617], [11.377, 4.841, 8.5], [10.912, 8.151, 11.019], [5.028, 9.961, 3.391], [9.417, 13.41, 4.058], [12.928, 1.548, 5.97], [2.844, 11.69, 1.18], [5.141, 12.756, 11.138], [7.51, 9.688, 13.495], [11.312, 12.273, 0.431], [0.061, 4.389, 2.422], [13.28, 4.797, 12.25], [9.88, 9.557, 3.156], [2.487, 1.983, 13.332], [1.381, 10.911, 11.406], [5.939, 3.506, 1.021], [12.74, 0.736, 11.461], [7.393, 6.779, 3.962], [5.194, 2.894, 10.511], [2.26, 9.289, 5.856], [9.121, 11.922, 10.34], [6.136, 2.443, 4.33], [1.657, 5.372, 6.573]]}}, "run_times": ["a learned potential's quench at 0.5 K/ps in LAMMPS, 4 melts to a run, 4 runs (400 atoms): 4,576 to 5,811 s each on 4 vCPUs (AMD EPYC, Intel Xeon).", "a learned potential's quench of 6 small cells in LAMMPS (83 atoms): 187 s on 4 vCPUs (AMD EPYC).", "r²SCAN-D3 relaxation, 6 runs (78 to 83 atoms): 119 to 436 s each on 16 vCPUs (AMD EPYC).", "r²SCAN-D3 single point, 6 runs (78 to 83 atoms): 12 to 15 s each on 16 vCPUs (AMD EPYC, Intel Xeon).", "HSE06 single point, 6 runs (78 to 83 atoms): 28 to 66 s each on 16 vCPUs (AMD EPYC, Intel Xeon)."]}